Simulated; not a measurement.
{"property": "local vibrational modes of a defect", "host": "monoclinic HfO₂", "formula": "HfO2", "defect": "C on a site of O paired with C on a site of O", "symbol": "C_O–C_O", "charge": "+1", "space_group_of_the_host": "P2_1/c", "series": ["Local modes of C on a site of O paired with another defect, in monoclinic HfO₂", "Local modes of C_O–C_O in monoclinic HfO₂, by charge", "Local modes of C_O–C_O(+1) across hosts"], "method": "Every value is calculated by DFT, and not measured, in the plane-wave PAW program VASP 6.6.1, and is in the meta-GGA r²SCAN unless it's under another method's name. The cell has 96 sites, on the lattice of r²SCAN in our DFT code, with one mean-value k-point, a cutoff of 500 eV and the PAW files C_GW_new, Hf_sv_GW and O_GW_new. Its charge has a uniform background, and its forces no correction for that. Each run began with a rough one in PBEsol, from neutral atoms, whose mismatch in charge can set off a BRMIX warning there. The form and spin that it starts from were the lowest at this charge in HSE06, in a search of many sites, shapes and spins in our DFT code, on an earlier build, in which this charge is stable for some Fermi levels. That leaves out states whose carrier spreads into the host's bands. Such a search misses a lower form in about 4% of cases. r²SCAN relaxed that start, and moved each light atom (C#2 and C#1) by ±0.02 Å along three axes. The other force constants began as the perfect supercell's in r²SCAN, with guessed springs for new bonds. Those that a local mode needs were then calculated, by further moves along it, until at least 95% of it lay along calculated moves. That analysis is by our own code. To compare methods, the screened hybrid HSE06 and the GGAs PBEsol and RPBE were each set to relax the defect in that cell, and to move it there along the highest of those modes, up to three (only the highest of a degenerate set), allowing for a small change in their shape. All keep that one lattice. Each method's own would change its values. There is no dispersion term, spin–orbit coupling, temperature or zero-point expansion of the lattice.", "lab_check": "For modes of heavier atoms, r²SCAN passed a check against 45 measured lines in semiconductors, with none in an oxide. It found no mode for one. Its harmonic values of the rest were 2.0% off on average and 9% at worst, and its changes between defects in one host were 8% off, with the right sign in 269 of the 270 that were over 3%. HSE06 was about 2% off, and PBEsol and RPBE 3 to 4% too low. Over both H and heavier atoms, 45 isotope shifts were 4.6% off. Most of the measured lines were read in abstracts, reviews and tables, and no mode in a gap of the host's bands was among them.", "known_error": "In 95 defects in oxides, nitrides and other crystals with wide gaps, a cell of about twice this size changed local modes by 0.5% on average and 2.6% at most, but for one that relaxed otherwise. A 2×2×2 k-mesh changed those of about 120 defects by 0.2% on average and 3% at most. Harder PAW files at 950 eV changed 115 defects' modes by 0.5% on average and 7% at most. Moving every atom changed three defects' by at most 0.2%. A mode near a band's edge can count as local in one cell and not in another, and one can be missed if it's weakly localised, above all in a gap, or if it lies mostly on a displaced neighbour. Under 1,000 cm⁻¹ HSE06's values, which come from its forces, are now and then rough. ", "definitions": "A local mode here lies outside the perfect crystal's phonon bands (over 1% above their top, or in a gap and 2.5% clear of them), and has at least 30% of its kinetic energy on the light atoms and their neighbours. The defect's other atoms may have modes of their own, which are given apart, and only where they were calculated and lie over 2% above the bands. The point group is that of the atoms within about 3 Å of the defect, to 0.05 Å. Modes that it makes degenerate are given as one, at their mean, since the cell's shape and its k-points can split them, and can lower the point group too. Wavenumbers are harmonic unless they're called anharmonic, and are for each element's commonest isotope. Whether a mode shows in infrared absorption or Raman scattering isn't calculated. A light atom's force constants and own wavenumbers are with every other atom held, along its three principal axes, and aren't lines of a spectrum. Its quartiles are those of the wavenumbers among which its kinetic energy along that axis is shared once all atoms move. Inside the host's bands these are rough, since they rest mostly on the perfect crystal's force constants, and are no sharp lines. A small v is a vacancy.", "notes": ["In the search this charge was stable over less than 0.15 eV of Fermi levels in HSE06, so it may not occur in equilibrium."], "structure_in_r²SCAN": {"shape": "One C lies 0.86 Å from a 3-fold site of O, with 1 C at 1.30 Å, 3 Hf at 2.22 to 2.65 Å and 4 O at 2.64 to 2.78 Å. One C lies 0.94 Å from a 3-fold site of O, with 1 C at 1.30 Å, 3 Hf at 2.30 to 2.62 Å and 5 O at 2.65 to 2.91 Å. Those two atoms are 1.30 Å apart.", "point_group": "C1", "atoms_Å": {"C#1": "0.000 0.000 0.000", "C#2": "0.319 -1.211 0.348", "Hf#3": "-1.909 -0.840 0.758", "Hf#4": "1.393 1.850 0.278", "Hf#5": "1.306 -3.339 0.214", "Hf#6": "0.833 -1.117 2.917", "Hf#7": "-1.205 1.373 -1.918"}, "largest_force_left_eV/Å": 0.007}, "electrons_in_r²SCAN": {"net_spin_μB": 1, "moments_in_the_atoms'_spheres_μB": {"C#1": 0.14, "C#2": 0.12, "Hf#3": 0.18, "Hf#4": 0.09, "Hf#5": 0.05}, "least_gap_within_one_spin_at_the_k_point_eV": 1.42, "energies_of_other_net_spins_above_it_unrelaxed_eV": {"3 μB": 3.28}}, "top_of_the_host's_phonon_bands_in_r²SCAN": "820 cm⁻¹, from the force constants of a perfect cell of 144 sites. Those lack the long-range field of the longest longitudinal optical waves, which may lie higher, or in a gap. Without that field a gap among the optical bands can also close, and a mode in it then isn't listed.", "local_modes": [{"r²SCAN_wavenumber_cm⁻¹": 1634, "degeneracy": 1, "lies": "99% above the host's phonon bands", "motion": "It mainly stretches C#1–C#2.", "shares_of_its_kinetic_energy": {"C#2": 0.51, "C#1": 0.49}, "moves_for_a_longest_of_1": {"C#1": "-0.20 0.92 -0.27", "C#2": "0.28 -0.93 0.25"}, "changes_of_bonds_with_those_moves": {"C#1–C#2": 1.98, "C#2–Hf#3": 0.38, "C#2–Hf#5": -0.94, "C#2–Hf#6": -0.27, "C#1–Hf#3": 0.27, "C#1–Hf#4": -0.58, "C#1–Hf#7": -0.76}, "isotopes_in_r²SCAN": [{"change": "¹³C in place of ¹²C at C#2 and C#1", "wavenumber_cm⁻¹": 1569, "shift_cm⁻¹": -64.3}], "by_method_cm⁻¹": {"r²SCAN": 1634, "HSE06": 1675, "PBEsol": 1606, "RPBE": 1605}, "methods'_range_as_%_of_their_mean": 4.3}], "light_atoms_in_r²SCAN": [{"atom": "C#2", "neighbours_Å": {"C#1": 1.3, "Hf#3": 2.295, "Hf#5": 2.35, "Hf#6": 2.621}, "principal_axes": [{"axis": "-0.30 0.92 -0.25", "force_constant_eV/Å²": 62.8, "own_wavenumber_cm⁻¹": 1193, "quartiles_cm⁻¹": [320, 1630, 1630]}, {"axis": "0.95 0.32 0.02", "force_constant_eV/Å²": 9.31, "own_wavenumber_cm⁻¹": 459, "quartiles_cm⁻¹": [390, 440, 520]}, {"axis": "-0.09 0.23 0.97", "force_constant_eV/Å²": 7.66, "own_wavenumber_cm⁻¹": 417, "quartiles_cm⁻¹": [320, 440, 470]}]}, {"atom": "C#1", "neighbours_Å": {"C#2": 1.3, "Hf#3": 2.219, "Hf#4": 2.332, "Hf#7": 2.649}, "principal_axes": [{"axis": "-0.16 0.95 -0.27", "force_constant_eV/Å²": 60.8, "own_wavenumber_cm⁻¹": 1174, "quartiles_cm⁻¹": [320, 680, 1630]}, {"axis": "0.98 0.12 -0.16", "force_constant_eV/Å²": 14.2, "own_wavenumber_cm⁻¹": 567, "quartiles_cm⁻¹": [530, 570, 640]}, {"axis": "0.12 0.29 0.95", "force_constant_eV/Å²": 6.65, "own_wavenumber_cm⁻¹": 388, "quartiles_cm⁻¹": [290, 400, 440]}]}], "bonds_by_method_Å": {"C#1–C#2": {"r²SCAN": 1.3, "HSE06": 1.296, "PBEsol": 1.307, "RPBE": 1.309}}, "host_crystal": {"primitive_cell_Å": ["5.1136 0.0000 -0.0068", "0.0000 5.1816 0.0000", "-0.8647 0.0000 5.2237"], "supercell_matrices": {"96 sites": [[0, 0, -2], [2, 0, 1], [-1, -2, 0]]}}, "run_times": ["r²SCAN relaxation, force constants and local modes, in VASP, in the small cell (96 atoms): 3,752 s on 32 vCPUs (AMD EPYC).", "HSE06 relaxation and displacements, in VASP, in the small cell (96 atoms): 8,654 s on 32 vCPUs (AMD EPYC).", "PBEsol relaxation and displacements, in VASP, in the small cell (96 atoms): 1,205 s on 32 vCPUs (AMD EPYC).", "RPBE relaxation and displacements, in VASP, in the small cell (96 atoms): 813 s on 32 vCPUs (AMD EPYC).", "r²SCAN single point at another spin, in VASP, in the small cell (96 atoms): 218 s on 32 vCPUs (AMD EPYC)."]}